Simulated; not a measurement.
{"series": "The slip by 1/3[1 -1 0 0] on (0 0 0 1) in hcp Ti, by biaxial strain", "what_changes": "the biaxial strain", "about": "These values are gathered from the members' own records, and the series may have further members that aren't given here. A pair of members is compared in the methods that have both. The methods disagree on it if two put it in opposite orders, each by more than any stated margin, and it's otherwise too close to tell if one is within that margin. Signs are counted likewise. A percentage is null where the mean size is within the margin. Agreement between methods doesn't show that they're right.", "quantities": [{"quantity": "the highest energy on the straight path, in mJ/m²", "methods_and_checks": [{"for": ["−2% of biaxial strain", "+2% of biaxial strain"], "about": "r²SCAN relaxed a member in the DFT code, with plane waves and PAW, and any other functional is a single point on that structure, scaled to its own volume but for HSE06 and TASK. The strain lies in the fault's plane, and the crystal is free along the normal. The energy of slip hasn't been checked against measurements. The effect of strain or of carriers hasn't been checked against measurements."}, {"for": ["none"], "about": "r²SCAN relaxed a member in the DFT code, with plane waves and PAW, and any other functional is a single point on that structure, scaled to its own volume but for HSE06 and TASK. The energy of slip hasn't been checked against measurements."}], "members": [{"member": "−2% of biaxial strain", "note": "r²SCAN gave atoms moments of up to 0.53 μB, though the host isn't a magnet. It tends to overstate metals' magnetism.", "r2SCAN": 444.0, "PBEsol": 388.0, "RPBE": 379.0, "LDA": 372.0}, {"member": "none", "note": "r²SCAN gave atoms moments of up to 0.56 μB, though the host isn't a magnet. It tends to overstate metals' magnetism.", "r2SCAN": 462.0, "PBEsol": 408.0, "RPBE": 393.0, "LDA": 397.0}, {"member": "+2% of biaxial strain", "note": "r²SCAN gave atoms moments of up to 0.59 μB, though the host isn't a magnet. It tends to overstate metals' magnetism.", "r2SCAN": 476.0, "PBEsol": 431.0, "RPBE": 412.0, "LDA": 422.0}], "agreement": {"margin": 5.0, "all methods": {"on_each_member's_sign": {"agree": 3, "disagree": 0}, "on_each_pair's_order": {"agree": 3, "disagree": 0}}, "PBEsol against r2SCAN": {"on_each_member's_sign": {"agree": 3, "disagree": 0}, "on_each_pair's_order": {"agree": 3, "disagree": 0}, "mean_difference": -51.7, "mean_absolute_difference_as_percent_of_the_mean_size": 11.2, "mean_absolute_difference_in_changes_between_members_as_percent_of_their_mean_size": 34.4}, "RPBE against r2SCAN": {"on_each_member's_sign": {"agree": 3, "disagree": 0}, "on_each_pair's_order": {"agree": 3, "disagree": 0}, "mean_difference": -66.0, "mean_absolute_difference_as_percent_of_the_mean_size": 14.3, "mean_absolute_difference_in_changes_between_members_as_percent_of_their_mean_size": 15.6}, "LDA against r2SCAN": {"on_each_member's_sign": {"agree": 3, "disagree": 0}, "on_each_pair's_order": {"agree": 3, "disagree": 0}, "mean_difference": -63.7, "mean_absolute_difference_as_percent_of_the_mean_size": 13.8, "mean_absolute_difference_in_changes_between_members_as_percent_of_their_mean_size": 56.2}}}]}